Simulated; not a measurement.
{"material": "amorphous Sr₅₁Si₄₉ oxynitride with 24% N", "family": "silicate, aluminate and oxynitride glasses", "design": {"Al": 0, "Mg": 0, "Sr": 51, "La": 0, "Y": 0, "Sc": 0, "Ta": 0, "Ti": 0, "nitrogen": 24}, "nominal_atomic_percent": {"Sr": 21.89, "Si": 21.03, "O": 43.39, "N": 13.7}, "method": "One small cell of this glass, which a learned potential quenched from the melt. r²SCAN in the DFT code relaxed the atoms without spin, in a cell whose volume the potential had set, and HSE06 was run on the result. A gap lies between a cell's highest filled and lowest empty levels at Γ, so tail and defect states count. The formation energy is from the elements' crystals and O₂ and N₂ molecules, with no correction. The quench is many orders of magnitude faster than any real melt's, and the glass has no hydrogen or pores, so a deposited film may be denser or lighter. This composition may crystallise, unmix or lose nitrogen when it is really melted.", "check_against_measurements": "None of these values has been checked against measurements.", "atoms_in_the_cell": {"N": 10, "O": 34, "Si": 16, "Sr": 17}, "shows_crystalline_order": false, "formation_energy_ev_per_atom": -2.679, "r2scan_gap_ev": 3.089, "hse06_gap_ev": 3.951, "relaxation": {"converged": true, "steps": 6, "energy_change_ev": -0.118, "largest_force_left_ev_per_angstrom": 0.062}, "structure_from_the_learned_potential": {"cubic_cell_side_angstrom": 10.52, "positions_angstrom": {"N": [[0.178, 9.289, 1.129], [7.071, 2.447, 3.043], [0.32, 7.624, 6.0], [9.836, 9.139, 8.312], [1.279, 8.163, 3.474], [9.308, 7.138, 10.241], [6.253, 1.585, 0.54], [5.687, 6.468, 4.909], [8.055, 9.258, 0.189], [7.575, 4.124, 1.159]], "O": [[3.536, 8.47, 0.501], [2.329, 10.503, 2.496], [6.949, 4.684, 6.696], [3.001, 6.988, 5.129], [10.483, 0.044, 3.531], [4.457, 7.723, 2.924], [10.362, 3.156, 6.467], [2.876, 5.981, 1.586], [1.998, 3.35, 8.125], [9.718, 2.751, 2.066], [9.118, 4.999, 8.618], [7.288, 7.908, 8.363], [4.646, 0.362, 9.002], [2.499, 2.64, 2.707], [5.993, 1.386, 5.363], [0.486, 4.915, 10.458], [7.017, 10.296, 3.373], [4.538, 9.028, 5.377], [4.906, 3.779, 1.797], [1.082, 5.482, 4.445], [3.527, 1.359, 0.606], [4.921, 6.207, 7.595], [8.491, 1.177, 8.529], [8.774, 4.62, 3.71], [0.538, 1.135, 8.199], [8.832, 7.676, 2.426], [0.704, 6.684, 8.447], [9.406, 0.356, 6.199], [2.042, 8.86, 7.733], [5.401, 6.708, 0.749], [4.371, 4.302, 5.932], [4.713, 3.032, 9.289], [2.03, 1.705, 6.04], [4.685, 0.978, 3.046]], "Si": [[8.363, 3.533, 2.578], [3.951, 7.176, 1.367], [6.285, 3.001, 1.498], [1.085, 2.386, 7.204], [4.498, 7.622, 4.603], [3.278, 1.31, 2.262], [1.344, 7.088, 4.731], [0.585, 8.14, 7.593], [5.555, 5.426, 6.259], [6.204, 1.136, 3.789], [8.492, 8.436, 9.273], [9.632, 0.283, 7.804], [10.168, 5.901, 9.474], [9.28, 8.345, 0.991], [4.922, 1.603, 10.041], [0.909, 9.548, 2.621]], "Sr": [[9.341, 5.39, 6.098], [2.616, 5.529, 7.223], [2.239, 9.889, 5.384], [2.872, 3.916, 0.187], [5.056, 8.689, 7.785], [3.603, 4.667, 3.638], [9.331, 2.998, 10.007], [7.876, 2.38, 6.445], [2.027, 9.983, 9.97], [4.272, 2.174, 7.012], [5.719, 9.584, 1.185], [6.884, 6.192, 2.634], [0.508, 2.418, 4.107], [6.643, 5.577, 9.329], [8.653, 0.598, 1.715], [8.926, 9.108, 4.659], [0.307, 5.995, 2.146]]}}, "structure_relaxed_by_dft": {"cubic_cell_side_angstrom": 10.52, "positions_angstrom": {"N": [[0.144, 9.285, 1.133], [7.038, 2.469, 3.041], [0.35, 7.59, 6.032], [9.89, 9.146, 8.348], [1.228, 8.188, 3.503], [9.284, 7.118, 10.253], [6.231, 1.563, 0.549], [5.709, 6.424, 4.913], [8.008, 9.238, 0.154], [7.565, 4.114, 1.118]], "O": [[3.512, 8.478, 0.552], [2.294, 10.511, 2.485], [6.934, 4.639, 6.731], [3.012, 6.966, 5.104], [10.446, 0.061, 3.529], [4.502, 7.716, 2.928], [10.343, 3.134, 6.455], [2.878, 5.99, 1.617], [2.003, 3.368, 8.084], [9.697, 2.718, 2.029], [9.178, 5.025, 8.584], [7.38, 7.888, 8.262], [4.667, 0.344, 9.006], [2.459, 2.645, 2.682], [5.96, 1.384, 5.376], [0.495, 4.924, 10.472], [6.975, 10.309, 3.374], [4.558, 8.995, 5.39], [4.894, 3.794, 1.766], [1.058, 5.5, 4.413], [3.5, 1.366, 0.594], [4.96, 6.236, 7.617], [8.561, 1.181, 8.582], [8.8, 4.615, 3.665], [0.583, 1.132, 8.188], [8.786, 7.714, 2.439], [0.759, 6.728, 8.518], [9.396, 0.338, 6.24], [2.08, 8.864, 7.72], [5.385, 6.714, 0.712], [4.346, 4.326, 5.974], [4.69, 3.011, 9.29], [2.017, 1.701, 6.013], [4.637, 1.016, 3.059]], "Si": [[8.367, 3.535, 2.539], [3.959, 7.17, 1.373], [6.267, 2.996, 1.486], [1.088, 2.391, 7.183], [4.525, 7.593, 4.603], [3.243, 1.311, 2.246], [1.354, 7.085, 4.73], [0.621, 8.143, 7.609], [5.563, 5.413, 6.291], [6.165, 1.145, 3.797], [8.517, 8.429, 9.257], [9.672, 0.284, 7.831], [10.198, 5.912, 9.481], [9.23, 8.351, 0.994], [4.914, 1.588, 10.036], [0.871, 9.568, 2.625]], "Sr": [[9.322, 5.373, 6.064], [2.642, 5.582, 7.247], [2.268, 9.872, 5.397], [2.893, 3.938, 0.199], [5.151, 8.711, 7.771], [3.617, 4.613, 3.659], [9.365, 3.041, 9.999], [7.865, 2.314, 6.488], [2.016, 9.938, 9.981], [4.247, 2.193, 7.022], [5.696, 9.569, 1.202], [6.855, 6.18, 2.603], [0.472, 2.409, 4.084], [6.719, 5.624, 9.347], [8.591, 0.586, 1.685], [8.901, 9.096, 4.69], [0.335, 6.083, 2.123]]}}, "run_times": ["a learned potential's quench at 7 K/ps in LAMMPS, 4 melts to a run, 4 runs (396 to 403 atoms): 2,720 to 3,176 s each on 4 vCPUs (AMD EPYC, Intel Xeon).", "a learned potential's quench of 6 small cells in LAMMPS (77 atoms): 210 s on 4 vCPUs (AMD EPYC).", "r²SCAN relaxation, 6 runs (77 to 84 atoms): 20 to 82 s each on 16 vCPUs (AMD EPYC).", "r²SCAN single point, 6 runs (77 to 84 atoms): 5 to 28 s each on 16 vCPUs (AMD EPYC, Intel Xeon).", "HSE06 single point, 6 runs (77 to 84 atoms): 13 to 31 s each on 16 vCPUs (AMD EPYC, Intel Xeon)."]}